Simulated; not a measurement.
{"film": "amorphous In–Ga–Zn oxide (In:Ga:Zn = 2:1:1)", "defect": "one F in place of an O", "series": "F atoms in place of O in amorphous In–Ga–Zn oxide (In:Ga:Zn = 2:1:1), from site to site", "method": "Plane-wave PAW DFT in our DFT code, at the one k-point (¼, ¼, ¼) and at the film's own fixed lattice. r²SCAN found the structures, with the middle of a smooth cutoff at 330 eV in the searches and then at 540 eV. HSE06, DD-PBE0 and HISS are single points at those structures, at 510 eV. DD-PBE0 has 1/ε∞ = 0.267 of exact exchange, by the film's calculated ε∞, and HISS is a double range-separated hybrid. An even number of electrons was relaxed without spin, and then tested for a lower magnetic state in r²SCAN, but not in the hybrids. \"HSE06, relaxed\" is no single point, but has each structure converged again in HSE06. At each charge DFT relaxed starting structures about the site. Where a first round of those gave a form of the wanted sort, with an even number of electrons, a learned potential proposed more. The lowest form of that sort was taken, which needn't be the lowest in the cell. Where hops were searched, it then settled, step by step, into any lower minimum that it reaches with its charge kept, either over less than 0.2 eV or, if that minimum is no hop away, by a way no higher than its lowest hop. The film wasn't annealed about it. At +1 it's the ion F⁻ at the chosen O's site, or within 2.5 Å of it. At −1, r²SCAN searched for a form that traps two further electrons on metals, of which one lies within 4.2 Å of that site or of the ion. Where there is none, or the level (+1/−1) lies over the conduction edge, it's a shallow donor as far as this search shows, and any such trap is at most metastable. Its starts had the ion at or beside its site, so that form and level are for an ion that has had no time to diffuse away. Parting into a neutral vacancy and a distant ion is often lower, and is estimated apart, where both were calculated. That adds the vacancy's formation energy to that of the added ion that is its cell's lowest in r²SCAN, with no interaction or barrier. Charge 0 wasn't searched, since all three traps of one electron that we tested gave it to the band in a larger cell. A hop moves the defect by over 1.5 Å, or changes which anions are bonded to each other. It keeps its charge all the way, and in r²SCAN has a barrier back of at least 0.15 eV. Ways on which the charge leaves for a band weren't aimed at, and don't count. A move of under 2.5 Å counts only if the ion both loses a metal and gains one. Changing places with an O was hardly searched. A hop may only cross the void that it's in, and leaving that can take several times as much, so the lowest doesn't show how mobile it is. Its hops were aimed at places between the film's atoms. Most leave its own site vacant, though an O may move in. Those by way of a second vacancy, which may be far lower, weren't searched. A hop's barrier is r²SCAN's highest saddle over the start, with no zero-point energy or correction for images. Where it has several, those within 0.1 eV of that one were tested too, and some lower ones, as where its prefactor is large. Its rate adds the waiting time over any of them that lengthens the wait by a quarter or more in some method. An untested one may still be the slowest. A rate is along that one way, and counts no time in any minimum but the start. A hop's end may fall further. A single hop may be undone, so these aren't the activation energies of diffusion. Climbing-image nudged elastic bands (NEBs) ran towards the likeliest neighbouring minima. A saddle was sought at each hump, and any that converged was relaxed down both sides, until saddles, or NEBs with no hump, joined the two ends, or a few rounds had run. The lowest hops found are given, with each sort of end in turn. Rates are from harmonic transition-state theory with quantum modes and no thermal expansion, times Skodje and Truhlar's tunnelling factor for a parabolic barrier. A prefactor is one saddle's rate divided by exp(−barrier/kT), so it includes the zero-point energy, which the barrier leaves out. Every method's rate has r²SCAN's prefactor, in which any other mode within 15 cm⁻¹ of zero counts as 15. The modes are the whole cell's, at the lower cutoff. Structures and charges are r²SCAN's. A way that was still unjoined after a few rounds of NEBs was dropped, unless those put it under every joined hop, in which case more were run. In, Ga and Zn count as bonded to O, F or N within 2.65, 2.35 and 2.5 Å, and to Cl within 0.35 more. Two anions are bonded within 2.1 Å, or 2.3 with Cl. A metal's count of O leaves out an added O₂. Its bond to O is broken or made if it passes that length by 0.15 Å on both sides.", "film's_making": "The film is modelled by 8 cubic, periodic and stoichiometric cells of 171 atoms, with no surface and no hydrogen of their own. A learned potential cooled each from a melt, at 10 K/ps from 1,900 to 700 K, at no pressure. r²SCAN relaxed the cells to zero pressure, though a cube keeps a shear stress of about 1 GPa, and aged them: it put a vacancy (neutral, and +2) or a proton at each O, or a hydride beside each metal atom, relaxed, undid that and relaxed again, and kept any form that was over 0.04 eV lower with no O–O or metal–metal bond. A wider search can still find lower ones. A sputtered or ALD film isn't made so, and its structure may differ.", "known_errors": "At 14 sites of seven such defects in two compositions, r²SCAN's search was repeated with about twice the starts and paths. Two, of F and Cl in an O's place, found lower starts and hadn't ended. Of the others' 14 lowest barriers, eight stayed within 0.05 eV, and six fell, by 3 to 23%, so a lower hop is often missed. Converged again in cells four times as large, in r²SCAN at the lower cutoff, 13 barriers moved by 0.06 eV (root mean square; 4% of their mean), and one of them by about 20%. Another, which moves 26 atoms, didn't converge there. At the same structures, 94 r²SCAN barriers, none of them O₂'s, differed in VASP by 0.05 eV (root mean square; 4% of their mean), and the oxide ion's by 9%. Against the RPA at the same structures, 131 barriers of F, Cl, N₂ and the oxide ion differed by 8% in r²SCAN, 4% in HSE06, 5% in DD-PBE0 and 14% in HISS (root mean squares, over their mean of 1.3 eV). These defects' prefactors weren't tested, and nor was the harmonic approximation.", "lab_check": "We know of no measured barrier or rate that is surely this defect's, so these values are unchecked.", "cell": {"atoms": "In36 Ga18 Zn18 O99", "side_Å": 13.19, "film's_density_g/cm³": 6.1}, "site": "cell 5, site 146 (InGaZn), an O that was chosen at random, apart from its cell's others", "charges": [{"charge": "+1", "start": {"it_is": "a fluoride ion", "its_anions": [{"atom": "F", "its_metals_(and_how_many_O_each_has)": "Ga at 1.89 Å (4 O), In at 2.18 Å (5 O), Zn at 2.18 Å (4 O)", "Bader_charge_e": -0.78}]}, "search": "18 relaxations at neighbouring places, 12 NEBs and 14 saddles, some of which may be the same", "hops": [{"hop": "F moves to another place", "its_move_Å": 3.78, "its_metals": {"kept": "none", "lost": "InGaZn", "gained": "In2Ga"}, "from_its_site_at_the_start_and_the_end_Å": [0.2, 3.8], "an_O_ends_within_1_Å_of_where_it_was": false, "saddles_on_the_way": 3, "film's_change": {"furthest_move": "F by 3.78 Å", "move_over_0.5_Å": "1 F and 1 O", "bonds_broken": "1 In–O", "bonds_made": "1 Ga–O"}, "saddle": {"its_unstable_mode_moves_most": "F", "its_anions": [{"atom": "F", "its_metals_(and_how_many_O_each_has)": "Ga at 2.06 Å (4 O), In at 2.25 Å (5 O)", "Bader_charge_e": -0.82}], "atoms_within_3.5_Å_of_the_moving_F_xyz": "F 0.00 0.00 0.00; Ga 0.28 -0.81 -1.88; In -0.77 -1.95 0.83; O -1.02 -1.91 -1.22; O 0.88 0.89 -2.23; O 1.84 0.92 1.57; O -0.61 -0.43 2.59; In 2.13 1.61 -0.38; Zn 0.18 1.48 2.37; O 1.20 -2.53 1.05; Zn -0.40 2.33 -1.99; In 2.59 -1.00 1.59; O 1.97 -1.75 -1.97", "imaginary_wavenumber_cm⁻¹": 64}, "end": {"it_is": "a fluoride ion", "its_anions": [{"atom": "F", "its_metals_(and_how_many_O_each_has)": "Ga at 2.00 Å (4 O), In at 2.25 Å (4 O), In at 2.39 Å (5 O)", "Bader_charge_e": -0.81}]}, "end_over_the_start_eV": {"r²SCAN": 2.03, "HSE06": 2.18, "DD-PBE0": 2.21, "HISS": 2.46, "HSE06, relaxed": 2.18}, "barrier_eV": {"r²SCAN": 2.43, "HSE06": 2.57, "DD-PBE0": 2.61, "HISS": 2.88, "HSE06, relaxed": 2.57}, "barrier's_range_across_methods": {"eV": 0.44, "percent_of_their_mean": 17}, "zero-point_change_eV": -0.06, "rates": {"100 °C": {"prefactor_THz": 46.0, "log10_of_the_rate_per_second": {"r²SCAN": -19.2, "HSE06": -21.1, "DD-PBE0": -21.6, "HISS": -25.2, "HSE06, relaxed": -21.1}, "range_in_decades": 6.0}, "250 °C": {"prefactor_THz": 36.0, "log10_of_the_rate_per_second": {"r²SCAN": -9.9, "HSE06": -11.2, "DD-PBE0": -11.6, "HISS": -14.1, "HSE06, relaxed": -11.2}, "range_in_decades": 4.3}, "400 °C": {"prefactor_THz": 33.0, "log10_of_the_rate_per_second": {"r²SCAN": -4.7, "HSE06": -5.8, "DD-PBE0": -6.0, "HISS": -8.0, "HSE06, relaxed": -5.8}, "range_in_decades": 3.3}}}], "barriers_of_the_other_hops_that_were_found,_in_r²SCAN_at_the_lower_cutoff_eV": [2.57, 2.65, 3.03, 3.62]}], "note_on_the_runs": "A run of rough relaxations has up to four, with the time of all and the steps of the longest.", "run_times": ["rough r²SCAN relaxations of a search, in our DFT code, 5 runs (171 atoms): 394 to 2,633 s each on 4 vCPUs (AMD EPYC, Intel Xeon).", "rough r²SCAN bands, with their saddles and descents, in our DFT code, 12 runs (171 atoms): 427 to 5,235 s each on 4 vCPUs (AMD EPYC, Intel Xeon).", "r²SCAN saddle search and single point, in our DFT code (171 atoms): 460 s on 8 vCPUs (Intel Xeon).", "single points in HSE06, DD-PBE0, HISS, with the search for lower states, in our DFT code, 2 runs (171 atoms): 1,271 to 1,447 s each on 16 vCPUs (AMD EPYC, Intel Xeon).", "HSE06 saddle search and single point, in our DFT code (171 atoms): 999 s on 16 vCPUs (AMD EPYC).", "r²SCAN relaxation and single point, in our DFT code (171 atoms): 617 s on 8 vCPUs (Intel Xeon).", "HSE06 relaxation and single point, in our DFT code (171 atoms): 467 s on 16 vCPUs (AMD EPYC).", "the whole cell's rough r²SCAN force constants, by finite differences, in our DFT code, 2 runs (171 atoms): 14,681 to 15,549 s each on 4 vCPUs (AMD EPYC)."]}